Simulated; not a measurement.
{"formula": "Mo3OsBe8", "space_group": "P3m1", "property": "plasma frequency and Fermi velocity", "method": {"name": "r²SCAN", "program": "The DFT code and BoltzTraP2 26.3.1", "known_error": "In our tests on 28 metals, its plasma frequencies missed the measured ones by 13% in the median and were mostly too high, most of all in the magnets Fe and FeSn, at 1.7 and 2.6 times the measured."}, "notes": ["BoltzTraP2 interpolated the bands from 523 irreducible k-points. The sums over the Fermi surface are at 300 K, without spin–orbit coupling. The plasma frequency is Drude's, unscreened. All electrons are taken to have one mean free path λ, which isn't calculated. Correlations that make electrons heavier are left out."], "structure": {"cell": {"a": 4.402, "c": 7.215}, "sites": [["Mo", "1a", 0, 0, 0], ["Mo", "1a", 0, 0, 0.3739], ["Mo", "1b", "1/3", "2/3", 0.5015], ["Os", "1b", "1/3", "2/3", 0.8738], ["Be", "1c", "2/3", "1/3", 0.4417], ["Be", "1c", "2/3", "1/3", 0.9385], ["Be", "3d", 0.4974, 0.5026, 0.1856], ["Be", "3d", 0.836, 0.164, 0.6912]], "relaxed_in": "r²SCAN", "starting_structure": "a guess, made by putting other elements into another crystal's structure, and relaxing or resizing it with learned potentials"}, "values": {"plasma_frequency_eV": 4.08, "rms_fermi_velocity_1e5_m_per_s": 5.06, "resistivity_times_mean_free_path_1e-16_ohm_m2": 15.8, "lowest_plasma_frequency_eV": 3.84, "highest_plasma_frequency_eV": 4.51, "resistivity_times_mean_free_path_along_best_axis_1e-16_ohm_m2": 13.4, "resistivity_times_mean_free_path_along_worst_axis_1e-16_ohm_m2": 17.4}, "ground_state": {"method": "r²SCAN", "program": "dft", "energy_above_hull_meV_per_atom": 0, "magnetic_order": "none"}, "notes_on_the_results": {"notes": ["The plasma frequency is 3.84 eV in the ab plane and 4.51 along c, with a root mean square of 4.08. On their own k-mesh, these sums have 0.25 states per eV and atom at the Fermi level.", "The resistivity times λ is 17.4 × 10⁻¹⁶ Ω m² in the ab plane and 13.4 along c, with a harmonic mean of 15.8."]}, "run_times": {"this_property": ["r²SCAN single point with band energies (12 atoms, 450 k-points, bands at 82 k-points): 11 s on 4 vCPUs (AMD EPYC).", "r²SCAN single point with band energies, 4 runs (12 atoms, 450 k-points): from 6 s (bands at 211 k-points) to 26 s (bands at 523 k-points) on 16 vCPUs, summing to 45 s.", "BoltzTraP2, band interpolation and Boltzmann transport, 3 runs (12 atoms, 6 bands): from 4 s (82 irreducible k-points) to 8 s (523 irreducible k-points) on 4 vCPUs (AMD EPYC), summing to 17 s.", "Together these used 14 vCPU-minutes."]}}